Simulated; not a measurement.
{"material": "Pm-3m SrTiO₃(110) on Fd-3m ZnAl₂O₄(110)", "family": "junctions of semiconductors and insulators", "design": {"substrate": "ZnAl2O4", "film": "SrTiO3", "fit": 1}, "method": "One abrupt interface between two stoichiometric slabs in vacuum, at 0 K, with the film strained to the substrate. Indices are on the axes of each space group's standard setting. Each crystal was relaxed beforehand in r²SCAN+rVV10 in VASP. The learned potential PET-MAD ranked its faces and endings, and with D3 chose the arrangement, and but for magnetic metals and some other magnets set the film's thinning and inner displacements and each slab's far face, which DFT holds as they are. r²SCAN+rVV10 in our DFT code (PAW, 480 eV, dipole correction) relaxed up to 6 Å on each side of the interface, and the same atoms of each slab alone, for up to three pairs of endings. The values are those of the pair with the highest work of separation less the cost of its two cuts, which is the potential's less what the bare slabs gain in DFT. Band edges are those of the unstrained bulk crystals in HSE06, plus any spin–orbit shift from r²SCAN in VASP, lined up by the atoms' potentials in each slab's middle, and followed to the interface along any field there.", "check_against_measurements": {"summary": "The valence offsets were compared with published measurements on 103 pairs, whatever face was measured, and the conduction offsets on 40, many of them derived from measured gaps. They were 0.91 and 0.93 eV off (root mean square). Half of the valence offsets were within 0.38 eV, but 19 missed by over 1 eV, and the worst by 3.9 eV. Sorted afterwards, those with a face that is said to be made neutral by a partly filled plane, or with a warning of a field, did no better than predicting no change, and those with a gap of over 6 eV were about 1.2 eV off. The work and the dipole are unchecked. About a fifth of the library was added after this comparison: most of its magnets, ordered alloys and semimetals, every crystal of over 24 atoms, and those with Pr, Nd or a noble gas.", "properties": {"valence offset": {"bar": "missed, with a mean error in a change of 0.92 eV, against a bar of 0.35 and 1.76 for predicting no change", "least_change_taken_as_resolved": "0.95 eV"}, "conduction offset": {"bar": "missed, with a mean error in a change of 0.70 eV, against a bar of 0.35 and 1.42 for predicting no change", "least_change_taken_as_resolved": "0.95 eV"}}}, "known_limit": "Our DFT code often warns that a k-mesh, which is shifted off Γ, lacks the crystal's symmetry. For 107 bulk crystals with that warning, the HSE06 gaps were within 0.1 eV of VASP's. Its effect on the slabs is untested.", "warnings": ["Nothing tests how far the two crystals would react in time, or whether this interface could be grown. Other faces, endings or oxygen contents can give very different values."], "caution": "Some of these results are doubtful; see the notes after them.", "substrate": {"formula": "ZnAl2O4", "space_group": "Fd-3m", "lattice_lengths_A": [8.061, 8.061, 8.061], "face": "(110)", "cells_in_the_ending": 1, "outer_planes_before_relaxing": "AlO, O at 0.3 Å, Zn₂Al₂O₄ at 1.6 Å, Al₂O₂ at 2.9 Å (the cut goes through a plane of Al₂O₂, and leaves it partly filled, with AlO)", "on_the_relaxed_bare_face": "each element's outermost atom lies at a depth of 0.0 Å for O, 0.5 Å for Al and 1.3 Å for Zn", "hse06_gap_eV": 6.04, "r2scan_rvv10_gap_without_spin_orbit_coupling_eV": 4.76, "spin_orbit_coupling_included": true, "bare_ionisation_energy_eV": 8.56, "bare_electron_affinity_eV": 2.52}, "film": {"formula": "SrTiO3", "space_group": "Pm-3m", "lattice_lengths_A": [3.902, 3.902, 3.902], "face": "(110)", "cells_in_the_ending": 1, "outer_planes_before_relaxing": "O, SrTiO at 1.4 Å, O₂ at 2.8 Å (the cut goes through a plane of O₂, and leaves it partly filled, with O)", "on_the_relaxed_bare_face": "each element's outermost atom lies at a depth of 0.0 Å for O, 1.0 Å for Sr and 1.1 Å for Ti", "note": "The lattice lengths are the unstrained crystal's, and the bare levels the strained film's.", "hse06_gap_eV": 3.34, "r2scan_rvv10_gap_without_spin_orbit_coupling_eV": 2.27, "spin_orbit_coupling_included": true, "bare_ionisation_energy_eV": 6.97, "bare_electron_affinity_eV": 3.63}, "fit": "2 cells of SrTiO₃(110) on 1 of ZnAl₂O₄(110), with [1-10] along [1-10], in 45.9 Å² and 168 atoms; the film is strained by +3.3% and +3.3% in the plane and −1.8% along its normal", "values": {"valence_offset_eV": 0.39, "conduction_offset_eV": -2.31, "work_of_separation_J_per_m2": 2.8, "shortest_distance_across_A": 1.8, "interface_dipole_eV": -1.2, "alignment": "straddling (type I), with the lower conduction edge in SrTiO₃ and the higher valence edge in SrTiO₃"}, "standard_errors": {}, "definitions": {"valence_offset_eV": "The film's valence edge less the substrate's.", "conduction_offset_eV": "The film's conduction edge less the substrate's.", "work_of_separation_J_per_m2": "The energy to part the interface into two relaxed slabs, with the film still strained.", "shortest_distance_across_A": "The shortest distance between an atom of the substrate and one of the film.", "interface_dipole_eV": "How far joining raises the film's levels against the substrate's, from where a common vacuum level puts them."}, "search": ["the learned potential PET-MAD, with D3's dispersion, relaxed 32 placings, and has a work of separation of 2.85 J/m² for this one", "ZnAl₂O₄ ends, before relaxing and in one cell of its face, in AlO, O at 0.3 Å, Zn₂Al₂O₄ at 1.6 Å, Al₂O₂ at 2.9 Å (the cut goes through a plane of Al₂O₂, and leaves it partly filled, with AlO)", "SrTiO₃ ends, before relaxing and in one cell of its face, in O, SrTiO at 1.4 Å, O₂ at 2.8 Å (the cut goes through a plane of O₂, and leaves it partly filled, with O)"], "other_endings": [], "bonding": "shortest distance across 1.80 Å (O–Al, the film's atom first); contacts within 1.17 times their covalent radii and 0.7 Å of both atoms' shortest: O–Al 4.4 per nm² at 1.80–1.90 Å, O–Zn 2.2 per nm² at 1.94 Å, Ti–O 4.4 per nm² at 1.94–2.03 Å, Sr–O 2.2 per nm² at 2.51 Å", "structure": {"cell_A": [[5.7, 0.0, 0.0], [0.0, 8.061, 0.0], [0.0, 0.0, 53.76]], "symbols": "O Al O Zn Zn Al Al O O O O O O Al Al O O Zn Zn Al Al O O O O O O Al Al O O Zn Zn Al Al O O O O O O Al Al O O Zn Zn Al Al O O O O O O Al Al O O Zn Zn Al Al O O O O O O Al Al O O Zn Zn Al Al O O O O O O Al Al O O Zn Zn Al Al O O O O O Al O O Sr Ti O O O Sr Ti O O O Sr Ti O O O Sr Ti O O O Sr Ti O O O Sr Ti O O O Sr Ti O O O Sr Ti O O O Sr Ti O O O Sr Ti O O O Sr Ti O O O Sr Ti O O O Sr Ti O O O Sr Ti O O", "substrate_atoms": 98, "positions_from_the_learned_potential_A": [[2.87, 4.61, 7.39], [2.85, 3.01, 7.92], [2.85, 1.2, 7.87], [2.85, 5.99, 8.69], [5.7, 3.91, 9.28], [1.57, 0.88, 9.21], [4.13, 0.88, 9.22], [4.17, 2.83, 9.15], [4.33, 7.19, 9.14], [1.53, 2.83, 9.14], [1.37, 7.19, 9.14], [2.85, 1.16, 10.49], [0.0, 0.92, 10.2], [0.0, 7.0, 10.34], [2.85, 3.04, 10.61], [2.85, 4.9, 10.65], [0.0, 5.15, 10.65], [5.7, 1.97, 11.91], [2.85, 7.97, 11.99], [4.26, 5.07, 11.92], [1.44, 5.07, 11.92], [1.24, 6.94, 11.93], [1.56, 3.13, 11.96], [4.46, 6.94, 11.93], [4.14, 3.14, 11.96], [0.0, 5.15, 13.19], [2.85, 4.92, 13.19], [2.85, 3.02, 13.35], [0.0, 7.05, 13.35], [0.0, 0.89, 13.52], [2.85, 1.12, 13.52], [2.85, 6.05, 14.78], [0.0, 4.03, 14.78], [1.42, 1.01, 14.78], [4.28, 1.01, 14.78], [4.11, 2.91, 14.78], [4.44, 7.17, 14.78], [1.59, 2.91, 14.78], [1.26, 7.17, 14.78], [2.85, 1.12, 16.04], [0.0, 0.89, 16.04], [0.0, 7.05, 16.2], [2.85, 3.02, 16.2], [2.85, 4.92, 16.37], [0.0, 5.15, 16.37], [0.0, 2.02, 17.63], [2.85, 0.0, 17.63], [4.28, 5.04, 17.63], [1.42, 5.04, 17.63], [1.26, 6.94, 17.63], [1.59, 3.14, 17.63], [4.44, 6.94, 17.63], [4.11, 3.14, 17.63], [0.0, 5.15, 18.89], [2.85, 4.92, 18.89], [2.85, 3.02, 19.05], [0.0, 7.05, 19.05], [0.0, 0.89, 19.22], [2.85, 1.12, 19.22], [2.85, 6.05, 20.48], [0.0, 4.03, 20.48], [1.42, 1.01, 20.48], [4.28, 1.01, 20.48], [4.11, 2.91, 20.48], [4.44, 7.17, 20.48], [1.59, 2.91, 20.48], [1.26, 7.17, 20.48], [2.85, 1.12, 21.74], [0.0, 0.89, 21.74], [0.0, 7.05, 21.9], [2.85, 3.02, 21.9], [2.85, 4.92, 22.07], [0.0, 5.15, 22.07], [5.69, 2.0, 23.34], [2.86, 8.03, 23.32], [4.28, 5.05, 23.32], [1.42, 5.05, 23.33], [1.26, 6.94, 23.35], [1.57, 3.13, 23.32], [4.44, 6.94, 23.31], [4.13, 3.14, 23.3], [0.0, 5.15, 24.61], [2.84, 4.9, 24.58], [2.86, 3.01, 24.68], [5.68, 7.04, 24.84], [5.7, 0.94, 24.98], [2.84, 1.16, 24.88], [2.84, 6.08, 26.11], [5.69, 4.13, 26.23], [1.45, 0.98, 26.09], [4.27, 0.93, 26.19], [4.14, 2.9, 26.08], [4.33, 7.2, 26.05], [1.52, 2.89, 26.22], [1.28, 7.23, 26.19], [2.72, 1.13, 27.45], [2.95, 3.1, 27.36], [2.6, 4.85, 27.66], [5.43, 4.97, 46.37], [0.98, 2.95, 45.32], [4.05, 4.96, 45.32], [3.63, 2.98, 45.36], [2.07, 4.99, 44.15], [4.99, 4.98, 43.8], [3.84, 2.94, 42.59], [1.0, 4.89, 42.63], [0.91, 3.0, 42.62], [5.21, 4.98, 41.27], [2.36, 4.98, 41.27], [0.93, 2.97, 39.91], [3.78, 4.98, 39.91], [3.78, 2.97, 39.91], [2.36, 4.98, 38.56], [5.21, 4.98, 38.56], [3.78, 2.97, 37.2], [0.93, 4.98, 37.2], [0.93, 2.97, 37.2], [5.21, 4.98, 35.85], [2.36, 4.98, 35.85], [0.93, 2.97, 34.49], [3.78, 4.98, 34.49], [3.78, 2.97, 34.49], [2.34, 5.02, 33.11], [5.19, 4.95, 33.19], [3.72, 3.03, 31.82], [0.94, 5.13, 31.76], [1.01, 2.88, 31.8], [5.04, 4.83, 30.59], [2.18, 5.06, 30.37], [0.68, 2.99, 29.28], [3.88, 5.13, 29.09], [3.55, 2.95, 29.06], [5.33, 4.87, 27.98], [5.43, 0.94, 46.37], [0.98, 6.98, 45.32], [4.05, 0.93, 45.32], [3.63, 7.01, 45.36], [2.07, 0.96, 44.15], [4.99, 0.95, 43.8], [3.84, 6.97, 42.59], [1.0, 0.86, 42.63], [0.91, 7.03, 42.62], [5.21, 0.95, 41.27], [2.36, 0.95, 41.27], [0.93, 7.0, 39.91], [3.78, 0.95, 39.91], [3.78, 7.0, 39.91], [2.36, 0.95, 38.56], [5.21, 0.95, 38.56], [3.78, 7.0, 37.2], [0.93, 0.95, 37.2], [0.93, 7.0, 37.2], [5.21, 0.95, 35.85], [2.36, 0.95, 35.85], [0.93, 7.0, 34.49], [3.78, 0.95, 34.49], [3.78, 7.0, 34.49], [2.37, 0.88, 33.08], [5.21, 0.95, 33.16], [3.8, 7.0, 31.84], [0.97, 1.01, 31.79], [0.78, 6.98, 31.8], [5.05, 1.09, 30.49], [2.18, 0.83, 30.27], [0.92, 6.97, 28.66], [3.85, 0.89, 29.12], [3.87, 7.01, 29.18], [5.31, 1.05, 27.78]], "relaxed_positions_A": [[2.87, 4.61, 7.39], [2.85, 3.01, 7.92], [2.85, 1.2, 7.87], [2.85, 5.99, 8.69], [5.7, 3.91, 9.28], [1.57, 0.88, 9.21], [4.13, 0.88, 9.22], [4.17, 2.83, 9.15], [4.33, 7.19, 9.14], [1.53, 2.83, 9.14], [1.37, 7.19, 9.14], [2.85, 1.16, 10.49], [0.0, 0.92, 10.2], [0.0, 7.0, 10.34], [2.85, 3.04, 10.61], [2.85, 4.9, 10.65], [0.0, 5.15, 10.65], [5.7, 1.97, 11.91], [2.85, 7.97, 11.99], [4.26, 5.07, 11.92], [1.44, 5.07, 11.92], [1.24, 6.94, 11.93], [1.56, 3.13, 11.96], [4.46, 6.94, 11.93], [4.14, 3.14, 11.96], [0.0, 5.15, 13.19], [2.85, 4.92, 13.19], [2.85, 3.02, 13.35], [0.0, 7.05, 13.35], [0.0, 0.89, 13.52], [2.85, 1.12, 13.52], [2.85, 6.05, 14.78], [0.0, 4.03, 14.78], [1.42, 1.01, 14.78], [4.28, 1.01, 14.78], [4.11, 2.91, 14.78], [4.44, 7.17, 14.78], [1.59, 2.91, 14.78], [1.26, 7.17, 14.78], [2.85, 1.12, 16.04], [0.0, 0.89, 16.04], [0.0, 7.05, 16.2], [2.85, 3.02, 16.2], [2.85, 4.92, 16.37], [0.0, 5.15, 16.37], [0.0, 2.02, 17.63], [2.85, 0.0, 17.63], [4.28, 5.04, 17.63], [1.42, 5.04, 17.63], [1.26, 6.94, 17.63], [1.59, 3.14, 17.63], [4.44, 6.94, 17.63], [4.11, 3.14, 17.63], [0.0, 5.15, 18.89], [2.85, 4.92, 18.89], [2.85, 3.02, 19.05], [0.0, 7.05, 19.05], [0.0, 0.89, 19.22], [2.85, 1.12, 19.22], [2.85, 6.05, 20.48], [0.0, 4.03, 20.48], [1.42, 1.01, 20.48], [4.28, 1.01, 20.48], [4.11, 2.91, 20.48], [4.44, 7.17, 20.48], [1.59, 2.91, 20.48], [1.26, 7.17, 20.48], [2.85, 1.12, 21.74], [0.0, 0.89, 21.74], [0.0, 7.05, 21.9], [2.85, 3.02, 21.9], [2.85, 4.92, 22.07], [0.0, 5.15, 22.07], [5.69, 2.0, 23.34], [2.86, 8.04, 23.32], [4.28, 5.05, 23.32], [1.42, 5.05, 23.33], [1.26, 6.94, 23.35], [1.57, 3.13, 23.32], [4.44, 6.94, 23.31], [4.12, 3.14, 23.3], [0.0, 5.15, 24.61], [2.84, 4.9, 24.58], [2.86, 3.01, 24.68], [5.68, 7.04, 24.84], [5.7, 0.93, 24.98], [2.84, 1.16, 24.88], [2.84, 6.08, 26.13], [5.69, 4.14, 26.23], [1.45, 0.98, 26.1], [4.27, 0.93, 26.2], [4.14, 2.9, 26.09], [4.34, 7.2, 26.05], [1.53, 2.89, 26.23], [1.29, 7.23, 26.19], [2.73, 1.12, 27.46], [2.96, 3.11, 27.38], [2.6, 4.86, 27.67], [5.43, 4.97, 46.38], [0.98, 2.95, 45.33], [4.05, 4.96, 45.33], [3.63, 2.98, 45.37], [2.07, 4.99, 44.16], [4.99, 4.98, 43.8], [3.84, 2.94, 42.59], [1.0, 4.89, 42.64], [0.91, 3.0, 42.63], [5.2, 4.98, 41.27], [2.36, 4.98, 41.27], [0.93, 2.97, 39.92], [3.78, 4.98, 39.92], [3.78, 2.97, 39.92], [2.36, 4.98, 38.56], [5.2, 4.98, 38.56], [3.78, 2.97, 37.21], [0.93, 4.98, 37.21], [0.93, 2.97, 37.21], [5.2, 4.98, 35.86], [2.36, 4.98, 35.86], [0.93, 2.97, 34.5], [3.78, 4.98, 34.5], [3.78, 2.97, 34.5], [2.34, 5.02, 33.12], [5.19, 4.95, 33.2], [3.72, 3.03, 31.83], [0.94, 5.13, 31.77], [1.01, 2.89, 31.81], [5.04, 4.83, 30.6], [2.19, 5.06, 30.38], [0.68, 2.99, 29.28], [3.88, 5.13, 29.1], [3.55, 2.95, 29.07], [5.33, 4.87, 27.99], [5.43, 0.94, 46.38], [0.98, 6.98, 45.33], [4.05, 0.93, 45.33], [3.63, 7.01, 45.37], [2.07, 0.96, 44.16], [4.99, 0.95, 43.8], [3.84, 6.97, 42.59], [1.0, 0.86, 42.64], [0.91, 7.03, 42.63], [5.2, 0.95, 41.27], [2.36, 0.95, 41.27], [0.93, 7.0, 39.92], [3.78, 0.95, 39.92], [3.78, 7.0, 39.92], [2.36, 0.95, 38.56], [5.2, 0.95, 38.56], [3.78, 7.0, 37.21], [0.93, 0.95, 37.21], [0.93, 7.0, 37.21], [5.2, 0.95, 35.86], [2.36, 0.95, 35.86], [0.93, 7.0, 34.5], [3.78, 0.95, 34.5], [3.78, 7.0, 34.5], [2.37, 0.89, 33.09], [5.2, 0.95, 33.16], [3.8, 7.01, 31.85], [0.96, 1.01, 31.79], [0.78, 6.98, 31.81], [5.05, 1.09, 30.5], [2.18, 0.83, 30.28], [0.91, 6.96, 28.66], [3.85, 0.89, 29.13], [3.88, 7.01, 29.19], [5.31, 1.05, 27.78]], "largest_force_eV_per_A": 0.049}, "notes_on_the_results": {"warnings": ["ZnAl₂O₄'s bare levels, and so the dipole, are those of its partly filled plane, and may be far from a real surface's. So may the line-up, where the crystals hardly bond.", "In the slab of SrTiO₃, the elements' potentials have shifted from the bulk's by amounts that differ by 0.26 eV, and their mean places its edges.", "SrTiO₃'s bare levels, and so the dipole, are those of its partly filled plane, and may be far from a real surface's. So may the line-up, where the crystals hardly bond."]}, "run_times": ["structure search with the learned potential PET-MAD and D3 (168 atoms): 633 s on 16 vCPUs (AMD EPYC).", "r²SCAN+rVV10 potentials and edges of a bulk crystal in our DFT code, 2 runs (5 to 14 atoms): 4 to 7 s each on 16 vCPUs (AMD EPYC).", "HSE06 band edges of a bulk crystal in our DFT code, 2 runs (5 to 14 atoms): 5 to 9 s each on 16 vCPUs (AMD EPYC, Intel Xeon).", "r²SCAN+rVV10 relaxation of a slab in our DFT code, 3 runs (70 to 168 atoms): 53 to 331 s each on 16 vCPUs (AMD EPYC, Intel Xeon).", "r²SCAN+rVV10 single point of a slab in our DFT code, 3 runs (70 to 168 atoms): 37 to 331 s each on 16 vCPUs (AMD EPYC, Intel Xeon)."]}